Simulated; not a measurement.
{"material": "amorphous Si₈₆La₁₄ oxynitride with 29% N", "family": "silicate, aluminate and oxynitride glasses", "design": {"Al": 0, "Mg": 0, "Sr": 0, "La": 14, "Y": 0, "Sc": 0, "Ta": 0, "Ti": 0, "nitrogen": 29}, "nominal_atomic_percent": {"Si": 32.02, "La": 5.21, "O": 44.56, "N": 18.2}, "method": "One small cell of this glass, which a learned potential quenched from the melt. r²SCAN in the DFT code relaxed the atoms without spin, in a cell whose volume the potential had set, and HSE06 was run on the result. A gap lies between a cell's highest filled and lowest empty levels at Γ, so tail and defect states count. The formation energy is from the elements' crystals and O₂ and N₂ molecules, with no correction. The quench is many orders of magnitude faster than any real melt's, and the glass has no hydrogen or pores, so a deposited film may be denser or lighter. This composition may crystallise, unmix or lose nitrogen when it is really melted.", "check_against_measurements": "None of these values has been checked against measurements.", "atoms_in_the_cell": {"La": 4, "N": 14, "O": 35, "Si": 25}, "shows_crystalline_order": false, "formation_energy_ev_per_atom": -2.43, "r2scan_gap_ev": 3.347, "hse06_gap_ev": 4.536, "relaxation": {"converged": true, "steps": 8, "energy_change_ev": -0.109, "largest_force_left_ev_per_angstrom": 0.032}, "structure_from_the_learned_potential": {"cubic_cell_side_angstrom": 10.188, "positions_angstrom": {"La": [[5.356, 3.893, 8.161], [9.791, 1.383, 9.454], [1.921, 9.852, 1.781], [5.867, 6.454, 5.574]], "N": [[1.343, 4.566, 5.488], [4.114, 4.676, 4.213], [9.651, 5.309, 7.606], [2.63, 8.282, 7.279], [1.913, 5.93, 3.077], [8.871, 6.638, 9.476], [0.762, 3.005, 7.837], [1.57, 1.974, 1.264], [0.149, 3.791, 2.892], [3.674, 5.598, 6.937], [6.404, 3.834, 5.522], [0.161, 0.92, 3.453], [8.042, 5.147, 1.561], [3.201, 2.865, 6.392]], "O": [[9.283, 9.812, 8.212], [2.063, 0.798, 8.016], [8.469, 2.812, 1.125], [7.647, 2.132, 7.46], [8.192, 9.677, 3.232], [1.62, 6.212, 8.883], [6.287, 6.701, 0.185], [6.836, 5.779, 7.622], [3.11, 2.944, 9.247], [4.222, 9.783, 8.793], [7.849, 1.575, 4.785], [3.085, 0.194, 5.474], [8.07, 7.854, 1.575], [9.679, 9.975, 0.935], [4.852, 8.859, 0.872], [1.881, 8.296, 4.545], [1.932, 9.184, 9.869], [8.309, 7.642, 6.828], [4.773, 1.954, 4.354], [2.325, 2.264, 3.868], [6.213, 3.469, 2.739], [5.186, 1.69, 7.6], [4.436, 8.08, 5.21], [9.977, 6.334, 4.235], [6.94, 9.789, 7.054], [6.456, 0.523, 9.56], [0.281, 8.228, 2.533], [4.226, 6.44, 1.833], [3.419, 3.945, 1.58], [4.127, 1.241, 0.779], [9.245, 9.736, 5.584], [9.14, 3.541, 5.748], [0.214, 4.583, 0.217], [6.095, 3.634, 0.093], [3.997, 6.899, 9.319]], "Si": [[0.168, 4.065, 6.695], [9.444, 4.153, 1.478], [7.026, 3.734, 1.366], [3.323, 1.737, 5.061], [7.711, 2.792, 5.856], [5.44, 3.435, 4.18], [7.838, 6.579, 0.646], [8.513, 9.272, 6.934], [3.424, 5.229, 2.639], [0.969, 2.25, 2.906], [4.968, 0.058, 10.134], [2.307, 2.41, 7.832], [9.045, 9.022, 2.04], [6.525, 0.916, 7.906], [1.002, 7.281, 3.645], [3.051, 2.594, 0.705], [8.332, 6.354, 7.847], [2.645, 9.527, 8.478], [4.803, 7.224, 0.506], [3.044, 4.517, 5.757], [8.969, 0.493, 4.272], [0.12, 5.668, 9.156], [2.947, 6.712, 8.039], [3.049, 8.748, 5.647], [0.718, 4.974, 3.968]]}}, "structure_relaxed_by_dft": {"cubic_cell_side_angstrom": 10.188, "positions_angstrom": {"La": [[5.318, 3.889, 8.153], [9.768, 1.329, 9.449], [1.954, 9.824, 1.805], [5.881, 6.458, 5.589]], "N": [[1.341, 4.582, 5.486], [4.117, 4.662, 4.208], [9.665, 5.347, 7.601], [2.633, 8.298, 7.291], [1.921, 5.918, 3.09], [8.864, 6.658, 9.473], [0.754, 3.019, 7.841], [1.584, 1.952, 1.287], [0.145, 3.776, 2.9], [3.654, 5.605, 6.944], [6.41, 3.812, 5.525], [0.193, 0.905, 3.478], [8.047, 5.162, 1.558], [3.198, 2.869, 6.387]], "O": [[9.248, 9.761, 8.236], [2.062, 0.808, 7.992], [8.477, 2.817, 1.139], [7.675, 2.116, 7.465], [8.206, 9.651, 3.27], [1.613, 6.237, 8.893], [6.287, 6.693, 0.178], [6.84, 5.738, 7.63], [3.099, 2.938, 9.252], [4.228, 9.801, 8.771], [7.89, 1.586, 4.78], [3.084, 0.176, 5.428], [8.046, 7.873, 1.581], [9.695, 9.968, 0.963], [4.867, 8.875, 0.852], [1.843, 8.271, 4.579], [1.924, 9.217, 9.862], [8.259, 7.635, 6.812], [4.78, 1.934, 4.345], [2.335, 2.302, 3.884], [6.206, 3.474, 2.738], [5.187, 1.702, 7.56], [4.404, 8.041, 5.184], [9.964, 6.312, 4.212], [6.931, 9.81, 7.014], [6.459, 0.535, 9.53], [0.286, 8.213, 2.541], [4.24, 6.447, 1.828], [3.423, 3.944, 1.575], [4.129, 1.238, 0.769], [9.266, 9.736, 5.611], [9.133, 3.571, 5.765], [0.196, 4.602, 0.215], [6.132, 3.636, 0.074], [3.992, 6.927, 9.322]], "Si": [[0.165, 4.083, 6.704], [9.444, 4.155, 1.479], [7.034, 3.737, 1.362], [3.331, 1.736, 5.057], [7.731, 2.781, 5.865], [5.447, 3.419, 4.188], [7.838, 6.597, 0.644], [8.491, 9.262, 6.938], [3.432, 5.233, 2.633], [0.981, 2.232, 2.925], [4.979, 0.077, 10.111], [2.291, 2.423, 7.827], [9.052, 9.014, 2.056], [6.513, 0.928, 7.874], [0.988, 7.267, 3.657], [3.051, 2.585, 0.702], [8.317, 6.356, 7.849], [2.649, 9.554, 8.48], [4.813, 7.24, 0.497], [3.039, 4.523, 5.755], [9.001, 0.48, 4.289], [0.109, 5.688, 9.157], [2.938, 6.726, 8.048], [3.033, 8.732, 5.646], [0.717, 4.962, 3.963]]}}, "run_times": ["a learned potential's quench at 7 K/ps in LAMMPS, 4 melts to a run, 4 runs (400 to 403 atoms): 3,298 to 3,952 s each on 4 vCPUs (Intel Xeon).", "a learned potential's quench of 6 small cells in LAMMPS (78 atoms): 252 s on 4 vCPUs (AMD EPYC).", "r²SCAN relaxation, 6 runs (78 to 80 atoms): 26 to 116 s each on 16 vCPUs (Intel Xeon).", "r²SCAN single point, 6 runs (78 to 80 atoms): 10 to 14 s each on 16 vCPUs (Intel Xeon).", "HSE06 single point, 6 runs (78 to 80 atoms): 22 to 34 s each on 16 vCPUs (Intel Xeon)."]}